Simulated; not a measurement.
{"formula": "Gd3Bi5O12", "space_group": "I-43m", "property": "phonon spectrum", "method": {"name": "harmonic phonons by finite displacements in r²SCAN", "program": "The DFT code for the forces and phonopy 4.13 for the interpolation, with our own scripts for the force constants and sums", "known_error": "In our tests of r²SCAN on magnetic insulators, mostly with a U, the highest optical frequency at Γ, without any longitudinal shift, was typically 1% from the measured one and at worst 35% (17 crystals), and the entropy, which lacks the spins' part, up to 22% too low (4)."}, "notes": ["The force constants are from frozen waves at 4 distinct wavevectors, on a superlattice that is at least 19 Å across.", "Its magnetic state has less symmetry than its space group, as has any distortion that comes with it, which can split modes, and where it makes two kinds of one named point, the softer is listed.", "The LO–TO splitting is from Born charges and ε∞ found by perturbation theory with PBEsol, on the crystal as relaxed in PBEsol, so the longitudinal modes and the highest frequency are less sure than the rest.", "The optical frequencies at Γ are without the shift of the longitudinal modes.", "The sums over the modes are given whether or not the crystal survives to each temperature, and leave out anharmonicity, thermal expansion and the spins' part.", "The forces are those of its calculated ferrimagnetic order at 0 K.", "An instability between the calculated wavevectors could be missed, as could a weak one to a uniform strain.", "The Debye temperature is that of a Debye spectrum with the same mean frequency, and can lie far from the usual one, which rests on the sound waves.", "The dispersion's lines are in the reciprocal axes of the conventional cell, and run from Γ up to the wave that doubles the primitive cell. A point with * is interpolated, which is least sure for the lowest branches, and can make a real mode imaginary. At ζ = 0 the longitudinal modes have their shift for that direction. The moments make some equivalent directions unlike. Each line is only one of those, and its indices don't say which. Only the lowest and the highest modes are listed, and … stands for the rest.", "The vibrations are calculated without spin–orbit coupling, which can shift them with such heavy atoms.", "The remaining notes are on the crystal's structure and ground state.", "With spin–orbit coupling a gap in r²SCAN is usually too narrow, so it needn't be nearer the real one than the gap without.", "r²SCAN can choose the wrong magnetic order, or give one to a crystal that really has none."], "caution": "The crystal's structure or ground state is in some doubt; see the notes after the results.", "values": {"has_imaginary_modes": false, "highest_frequency_cm-1": 658, "optical_frequencies_at_gamma_cm-1": [54, 54, 54, 60, 60, 60, 74, 74, 74, 74, 74, 74, 76, 76, 76, 86, 86, 95, 95, 95, 95, 96, 96, 113, 114, 114, 114, 116, 116, 116, 122, 122, 122, 122, 135, 135, 135, 139, 139, 139, 168, 168, 168, 175, 175, 210, 210, 210, 212, 212, 219, 219, 219, 230, 230, 230, 230, 230, 230, 235, 244, 244, 244, 257, 257, 280, 280, 280, 283, 289, 289, 289, 304, 304, 304, 334, 334, 339, 339, 339, 349, 400, 400, 400, 418, 418, 418, 434, 443, 443, 443, 496, 496, 508, 508, 508, 519, 519, 519, 527, 527, 527, 542, 542, 571, 586, 586, 586, 588, 588, 588, 611, 611, 630, 632, 632, 632], "highest_longitudinal_frequency_at_gamma_cm-1": 641, "frequencies_at_zone_boundary_cm-1": {"N": [34, 38, 46, 49, 54, 55, 57, 58, 61, 62, 67, 70, 73, 74, 76, 79, 81, 82, 87, 92, 93, 93, 96, 99, 100, 102, 104, 105, 108, 109, 111, 115, 119, 123, 123, 125, 130, 139, 140, 141, 142, 145, 150, 154, 159, 160, 173, 184, 193, 198, 202, 204, 208, 209, 212, 213, 218, 228, 228, 232, 249, 249, 258, 261, 261, 266, 269, 274, 275, 276, 278, 279, 281, 284, 290, 299, 300, 308, 317, 335, 337, 339, 353, 366, 388, 389, 398, 434, 438, 439, 443, 445, 447, 465, 482, 497, 501, 508, 512, 517, 520, 521, 521, 530, 552, 569, 570, 575, 578, 581, 582, 588, 589, 595, 615, 619, 620, 629, 630, 650], "H": [46, 46, 46, 51, 51, 51, 60, 60, 60, 62, 62, 62, 68, 68, 68, 80, 80, 80, 89, 89, 92, 92, 92, 98, 107, 107, 109, 109, 109, 116, 118, 118, 118, 128, 128, 128, 135, 135, 135, 140, 140, 141, 141, 141, 160, 160, 160, 162, 194, 194, 194, 194, 203, 203, 203, 229, 229, 229, 246, 246, 246, 250, 250, 264, 264, 264, 267, 267, 267, 273, 273, 274, 274, 274, 298, 298, 298, 310, 337, 337, 337, 347, 347, 375, 382, 382, 383, 440, 441, 441, 455, 455, 455, 462, 462, 500, 500, 500, 522, 524, 524, 524, 539, 539, 539, 564, 573, 573, 576, 576, 576, 597, 597, 597, 613, 613, 623, 623, 623, 658]}, "dispersion_cm-1": {"(ζ, 0, 0)": {"ζ = 0": [0, 0, 0, 54, 54, 54, 60, 60, 62, 74, 74, 74, 74, 74, 75, 76, 76, 76, 86, 86, 95, 95, 95, 95, 96, 96, 113, 114, 114, 114, "…", 591, 611, 611, 630, 632, 632, 641], "ζ = 1/2*": [29, 29, 49, 53, 53, 53, 57, 57, 61, 65, 68, 69, 69, 73, 76, 76, 79, 79, 90, 92, 93, "…", 612, 617, 622, 629, 629, 652], "ζ = 1": [46, 46, 46, 51, 51, 51, 60, 60, 60, 62, 62, 62, 68, 68, 68, 80, 80, 80, 89, 89, 92, 92, 92, 98, 107, 107, 109, 109, 109, 116, 118, 118, 118, 128, 128, 128, 135, 135, 135, "…", 576, 576, 576, 597, 597, 597, 613, 613, 623, 623, 623, 658]}, "(ζ, ζ, 0)": {"ζ = 0": [0, 0, 0, 54, 54, 54, 60, 60, 62, 74, 74, 74, 74, 74, 75, 76, 76, 76, 86, 86, 95, 95, 95, 95, 96, 96, 113, 114, 114, 114, "…", 591, 611, 611, 630, 632, 632, 641], "ζ = 1/4*": [21, 25, 37, 52, 54, 55, 57, 59, 60, 67, 70, 72, 72, 75, 75, 77, "…", 614, 624, 631, 632, 647], "ζ = 1/2": [34, 38, 46, 49, 54, 55, 57, 58, 61, 62, 67, 70, 73, 74, 76, "…", 619, 620, 629, 630, 650]}, "(ζ, ζ, ζ)": {"ζ = 0": [0, 0, 0, 54, 54, 54, 60, 60, 62, 74, 74, 74, 74, 74, 75, 76, 76, 76, 86, 86, 95, 95, 95, 95, 96, 96, 113, 114, 114, 114, "…", 591, 611, 611, 630, 632, 632, 641], "ζ = 1/2*": [41, 41, 52, 52, 52, 52, 52, 52, 64, 64, 64, 72, 75, 78, 78, 78, 83, 83, 94, 94, 94, 94, 94, 94, 100, 100, 100, 107, 107, 107, 116, 116, 118, 119, 119, 119, "…", 578, 578, 578, 587, 587, 587, 619, 619, 626, 626, 626, 650], "ζ = 1": [46, 46, 46, 51, 51, 51, 60, 60, 60, 62, 62, 62, 68, 68, 68, 80, 80, 80, 89, 89, 92, 92, 92, 98, 107, 107, 109, 109, 109, 116, 118, 118, 118, 128, 128, 128, 135, 135, 135, "…", 576, 576, 576, 597, 597, 597, 613, 613, 623, 623, 623, 658]}}, "density_of_states": {"bin_width_cm-1": 40, "percent_of_modes": [1, 13, 13, 10, 4, 8, 9, 6, 4, 3, 3, 4, 5, 4, 7, 4, 1]}, "mean_frequency_cm-1": 278, "mean_frequency_by_element_cm-1": {"Gd": 126, "Bi": 118, "O": 382}, "debye_temperature_of_the_mean_frequency_K": 533, "widest_gap_cm-1": 14, "branch_groups": [{"branches": 78, "range_cm-1": [0, 310], "kinetic_energy_percent": {"O": 40, "Bi": 37, "Gd": 23}}, {"branches": 6, "range_cm-1": [317, 375], "kinetic_energy_percent": {"O": 95}}, {"branches": 30, "range_cm-1": [383, 597], "kinetic_energy_percent": {"O": 97}}, {"branches": 5, "range_cm-1": [611, 632], "kinetic_energy_percent": {"O": 96}}, {"branches": 1, "range_cm-1": [641, 658], "kinetic_energy_percent": {"O": 96}}], "zero_point_energy_meV_per_atom": 51.6, "vibrational_free_energy_meV_per_atom": {"50 K": 51, "100 K": 48, "200 K": 33, "298 K": 10, "600 K": -101, "1000 K": -304}, "vibrational_entropy_J_per_K_mol_atoms": {"50 K": 3.2, "100 K": 9.0, "200 K": 19.0, "298 K": 26.7, "600 K": 42.4, "1000 K": 54.7}, "isochoric_heat_capacity_J_per_K_mol_atoms": {"50 K": 5.7, "100 K": 11.2, "200 K": 17.7, "298 K": 20.8, "600 K": 23.7, "1000 K": 24.5}, "isochoric_specific_heat_at_298_K_J_per_g_K": 0.243, "mean_on_site_force_constant_N_per_m": {"Gd": 193, "Bi": 276, "O": 161}, "rms_displacement_along_one_axis_at_298_K_Å": {"Gd": 0.082, "Bi": 0.079, "O": 0.099}, "rms_displacement_along_one_axis_at_0_K_Å": {"Gd": 0.033, "Bi": 0.031, "O": 0.06}}, "structure": {"cell": {"a": 11.077}, "sites": [["Gd", "12d", 0.25, 0.5, 0], ["Bi", "8c", 0.24, 0.24, 0.24], ["Bi", "12e", 0.2811, 0, 0], ["O", "24g", 0.1048, 0.1048, 0.395], ["O", "24g", 0.1374, 0.1374, 0.6561]], "relaxed_in": "r²SCAN", "starting_structure": "a guess, made by putting other elements into a known structure and scaling its cell"}, "ground_state": {"method": "r²SCAN", "program": "dft", "energy_above_hull_meV_per_atom": 0, "magnetic_order": "ferrimagnetic", "kind_of_order_is_decided_in_this_method": false}, "notes_on_the_results": {"notes": ["The zone's boundary is listed only where a wave doubles the cell. The softest mode there has 62% of its kinetic energy on Bi, 27% on Gd and 11% on O, and moves the atoms mostly across the wavevector.", "The remaining notes are on the crystal's structure and ground state.", "The magnetic order is undecided, since the lowest states are too close to rank with confidence.", "The gap depends on the order: in r²SCAN and on the same k-points, another state, with opposed spins and no net moment, has a gap that is 0.06 eV wider.", "The ground state's band edges weren't searched for again with spin–orbit coupling, so its gap with that may be too wide.", "Without spin–orbit coupling, a wide gap in r²SCAN of an oxide of Bi is typically within about 10% of the measured edge of absorption."]}, "run_times": {"this_property": ["r²SCAN single point, 148 runs (spin-polarised): from 63 s (40 atoms, 32 k-points) to 8.6 min (80 atoms, 16 k-points) on 16 vCPUs, summing to 8.8 h.", "PBEsol single point (40 atoms, 3×3×3 k-mesh, spin-polarised): 63 s on 4 vCPUs (AMD EPYC).", "PBEsol single point (40 atoms, 4×4×4 k-mesh, spin-polarised): 41 s on 16 vCPUs (AMD EPYC).", "PBEsol relaxation (40 atoms, 3×3×3 k-mesh, spin-polarised, 6 steps): 45 s on 16 vCPUs (AMD EPYC).", "PBEsol single point with band energies, 4 runs (40 atoms, 4×4×4 k-mesh, spin-polarised): from 66 s to 2.1 min (both of those: bands at 15 k-points) on 16 vCPUs, summing to 5.6 min.", "PBEsol DFPT permittivity and Born charges with their ground state (40 atoms, 3×3×3 k-mesh, 4×4×4 k-mesh for the field's response in a reduced basis, spin-polarised): 8.0 min on 32 vCPUs (AMD EPYC).", "phonopy, phonon spectrum and thermal properties from given force constants (40 atoms): 7 s on 4 vCPUs (AMD EPYC).", "phonopy, phonon density of states from given force constants (40 atoms): 3 s on 4 vCPUs (AMD EPYC).", "phonopy, phonon dispersion from given force constants (40 atoms): 2 s on 4 vCPUs (AMD EPYC).", "Together these used 148 vCPU-hours."]}}